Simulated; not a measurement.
{"formula": "SbSiSe3", "space_group": "R-3", "property": "Seebeck coefficient against doping and temperature", "of": {"carriers": "holes"}, "method": {"name": "Boltzmann equation at a constant relaxation time, on r²SCAN's bands with spin–orbit coupling and without rVV10", "program": "The DFT code and BoltzTraP2 26.3.1", "known_error": "In our tests on 18 doped crystals with gaps under 1 eV in r²SCAN, it missed 76 measured coefficients by 24 μV/K in the median, and nine in ten by under 100."}, "notes": ["BoltzTraP2 interpolated the bands from 220 k-points that symmetry leaves distinct, and misses further points near the edges by about 1 meV.", "Each mass is that of one parabolic band with as many holes and the same conductivity or Seebeck coefficient. Those are of the holes alone, and count the undoped crystal's own among them.", "The values without an axis are for grains of all orientations side by side.", "While one sign of carrier conducts, the coefficient depends on how the relaxation time changes with energy, and not on its length. The second set of values has scattering in proportion to the density of states, which in doped crystals missed measurements by more, nearly always falling short, and sometimes had the wrong sign.", "The highest power factor is sought among the dopings of 10¹⁷ to 10²¹ per cm³ that give the coefficient the carriers' own sign, and leave the Fermi level within 0.5 eV of the gap.", "Doping only moves the Fermi level in the static crystal's bands, which is crude at 10²¹ per cm³. Phonon drag and polarons are left out, and whether the crystal can be so doped or so heated isn't calculated.", "The remaining notes are on the crystal's structure and ground state.", "Without spin–orbit coupling, a narrow gap in r²SCAN+rVV10 of a compound of Sb, Te, Hg or Tl can be too wide as well as too narrow."], "caution": "Some of these results are doubtful; see the notes after them.", "structure": {"cell": {"a": 6.701, "c": 20.375}, "sites": [["Sb", "6c", 0, 0, 0.1663], ["Si", "6c", 0, 0, 0.4439], ["Se", "18f", 0.0004, 0.3259, 0.5902]], "relaxed_in": "r²SCAN+rVV10", "starting_structure": "a guess, made by putting other elements into a known structure and scaling its cell"}, "values": {"net_doping_per_cm3": [1e+18, 1e+19, 1e+20, 1e+21], "seebeck_coefficient_microvolt_per_K": {"300 K": [469, 274, 108, 33], "600 K": [560, 368, 183, 65], "900 K": [201, 415, 237, 92]}, "seebeck_coefficient_with_scattering_by_density_of_states_microvolt_per_K": {"300 K": [420, 228, 73, 8], "600 K": [483, 312, 132, 17], "900 K": [-189, 316, 174, 32]}, "seebeck_coefficient_by_axis_microvolt_per_K": {"a": {"300 K": [500, 304, 128, 38], "600 K": [586, 397, 207, 75], "900 K": [61, 434, 261, 105]}, "c": {"300 K": [453, 258, 92, 25], "600 K": [540, 344, 161, 48], "900 K": [429, 395, 209, 67]}}, "conductivity_over_relaxation_time_1e18_per_ohm_m_s": {"300 K": [0.047, 0.47, 4.5, 38], "600 K": [0.045, 0.45, 4.4, 37], "900 K": [0.089, 0.43, 4.2, 36]}, "conductivity_over_relaxation_time_by_axis_1e18_per_ohm_m_s": {"a": {"300 K": [0.024, 0.25, 3.0, 37], "600 K": [0.03, 0.3, 3.2, 36], "900 K": [0.083, 0.33, 3.3, 35]}, "c": {"300 K": [0.093, 0.91, 7.5, 42], "600 K": [0.075, 0.74, 6.7, 40], "900 K": [0.1, 0.63, 5.8, 37]}}, "undoped_seebeck_coefficient_microvolt_per_K": {"600 K": -249, "900 K": -106}, "undoped_seebeck_coefficient_with_scattering_by_density_of_states_microvolt_per_K": {"600 K": -536, "900 K": -326}, "undoped_seebeck_coefficient_by_axis_microvolt_per_K": {"a": {"600 K": -435, "900 K": -243}, "c": {"600 K": 280, "900 K": 256}}, "undoped_conductivity_over_relaxation_time_1e18_per_ohm_m_s": {"600 K": 0.0052, "900 K": 0.085}, "undoped_conductivity_over_relaxation_time_by_axis_1e18_per_ohm_m_s": {"a": {"600 K": 0.0058, "900 K": 0.093}, "c": {"600 K": 0.0041, "900 K": 0.07}}, "undoped_carriers_of_each_sign_per_cm3": {"600 K": 3.4e+16, "900 K": 7.8e+17}, "fermi_level_below_the_valence_band_top_eV": {"300 K": [-0.08, -0.01, 0.08, 0.36], "600 K": [-0.21, -0.09, 0.06, 0.35], "900 K": [-0.34, -0.19, 0.01, 0.33]}, "conductivity_mass_in_electron_masses": {"300 K": [0.59, 0.6, 0.63, 0.73], "600 K": [0.63, 0.63, 0.65, 0.75], "900 K": [0.66, 0.66, 0.68, 0.79]}, "seebeck_mass_in_electron_masses": {"300 K": [0.83, 0.83, 0.85, 1.1], "600 K": [0.87, 0.87, 0.89, 1.1], "900 K": [0.92, 0.92, 0.94, 1.1]}, "highest_power_factor_over_relaxation_time_1e10_W_per_m_K2_s": {"300 K": 5.3, "600 K": 16, "900 K": 32}, "doping_at_that_power_factor_per_cm3": {"300 K": 7e+19, "600 K": 4e+20, "900 K": 6e+20}, "seebeck_coefficient_at_that_power_factor_microvolt_per_K": {"300 K": 126, "600 K": 102, "900 K": 119}, "gap_of_these_bands_eV": 0.67}, "ground_state": {"method": "r²SCAN+rVV10", "program": "dft", "energy_above_hull_meV_per_atom": 24, "magnetic_order": "none"}, "notes_on_the_results": {"notes": ["The undoped crystal's own electrons and holes change the coefficient by 10 μV/K or more up to 10¹⁹ per cm³ at 900 K, and the second set's often at heavier doping and lower temperature too. Those values hang on the gap, and on giving electrons and holes the same relaxation time. r²SCAN usually makes a gap too narrow. HSE06 gives these bands a gap of 0.89 eV.", "The bands have a gap of 0.67 eV, against a gap of 0.76 eV without spin–orbit coupling.", "Within 0.3 eV of their top, the valence bands have maxima at the zone-boundary point k = (0, 0, 1.5) (one valley). Here k is in the reciprocal axes of the conventional cell. Valleys with a barrier of under 15 meV between them count as one.", "The undoped values hang on the gap, and the coefficient above all on the assumption that electrons and holes have the same relaxation time. At 600 K they hold only for a perfect crystal, since a real one's defects can outnumber so few carriers. At 300 K the gap is too wide for the sums to give them."]}, "run_times": {"this_property": ["r²SCAN single point, 2 runs (10 atoms): 8 s (50 k-points) and 17 s (196 k-points) on 4 vCPUs (AMD EPYC).", "r²SCAN single point with band energies (10 atoms, 98 k-points, bands at 90 k-points): 10 s on 16 vCPUs (AMD EPYC).", "r²SCAN single point with band energies (10 atoms, 98 k-points, bands at 26 k-points): 13 s on 4 vCPUs (AMD EPYC).", "r²SCAN+SOC single point with band energies, 3 runs (10 atoms, 81 k-points): from 17 s (bands at 35 k-points) to 41 s (bands at 124 k-points) on 16 vCPUs (AMD EPYC), summing to 92 s.", "BoltzTraP2, band interpolation and Boltzmann transport (10 atoms, 6 bands, 220 irreducible k-points): 6 s on 4 vCPUs (AMD EPYC).", "BoltzTraP2, band interpolation and search for valleys (10 atoms, 6 bands, 220 irreducible k-points): 4 s on 4 vCPUs (AMD EPYC).", "Together these used 30 vCPU-minutes."]}}